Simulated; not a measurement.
{"material": "P-3m1 MgI₂(0001) on C2/c VS₄(11-1)", "family": "junctions of semiconductors and insulators", "design": {"substrate": "VS4", "film": "MgI2", "fit": 1}, "method": "One abrupt interface between two stoichiometric slabs in vacuum, at 0 K, with the film strained to the substrate. Indices are on the axes of each space group's standard setting. Each crystal was relaxed beforehand in r²SCAN+rVV10 in VASP. The learned potential PET-MAD ranked its faces and endings, and with D3 chose the arrangement, and but for magnetic metals and some other magnets set the film's thinning and inner displacements and each slab's far face, which DFT holds as they are. r²SCAN+rVV10 in our DFT code (PAW, 480 eV, dipole correction) relaxed up to 6 Å on each side of the interface, and the same atoms of each slab alone, for up to three pairs of endings. The values are those of the pair with the highest work of separation less the cost of its two cuts, which is the potential's less what the bare slabs gain in DFT. Band edges are those of the unstrained bulk crystals in HSE06, plus any spin–orbit shift from r²SCAN in VASP, lined up by the atoms' potentials in each slab's middle, and followed to the interface along any field there.", "check_against_measurements": {"summary": "The valence offsets were compared with published measurements on 103 pairs, whatever face was measured, and the conduction offsets on 40, many of them derived from measured gaps. They were 0.91 and 0.93 eV off (root mean square). Half of the valence offsets were within 0.38 eV, but 19 missed by over 1 eV, and the worst by 3.9 eV. Sorted afterwards, those with a face that is said to be made neutral by a partly filled plane, or with a warning of a field, did no better than predicting no change, and those with a gap of over 6 eV were about 1.2 eV off. The work and the dipole are unchecked. About a fifth of the library was added after this comparison: most of its magnets, ordered alloys and semimetals, every crystal of over 24 atoms, and those with Pr, Nd or a noble gas.", "properties": {"valence offset": {"bar": "missed, with a mean error in a change of 0.92 eV, against a bar of 0.35 and 1.76 for predicting no change", "least_change_taken_as_resolved": "0.95 eV"}, "conduction offset": {"bar": "missed, with a mean error in a change of 0.70 eV, against a bar of 0.35 and 1.42 for predicting no change", "least_change_taken_as_resolved": "0.95 eV"}}}, "warnings": ["Nothing tests how far the two crystals would react in time, or whether this interface could be grown. Other faces, endings or oxygen contents can give very different values."], "substrate": {"formula": "VS4", "space_group": "C2/c", "lattice_lengths_A": [12.632, 10.431, 6.786], "face": "(11-1)", "cells_in_the_ending": 1, "outer_planes_before_relaxing": "S₃, S₂ at 0.6 Å, S₃ at 1.1 Å, V₄ at 1.9 Å", "on_the_relaxed_bare_face": "each element's outermost atom lies at a depth of 0.0 Å for S and 1.9 Å for V", "hse06_gap_eV": 1.56, "r2scan_rvv10_gap_without_spin_orbit_coupling_eV": 1.04, "spin_orbit_coupling_included": false, "bare_ionisation_energy_eV": 5.35, "bare_electron_affinity_eV": 3.8}, "film": {"formula": "MgI2", "space_group": "P-3m1", "lattice_lengths_A": [4.155, 4.155, 6.869], "face": "(0001)", "cells_in_the_ending": 1, "outer_planes_before_relaxing": "I, Mg at 1.7 Å", "on_the_relaxed_bare_face": "each element's outermost atom lies at a depth of 0.0 Å for I and 1.7 Å for Mg", "note": "The lattice lengths are the unstrained crystal's, and the bare levels the strained film's.", "hse06_gap_eV": 4.14, "r2scan_rvv10_gap_without_spin_orbit_coupling_eV": 4.08, "spin_orbit_coupling_included": true, "bare_ionisation_energy_eV": 6.63, "bare_electron_affinity_eV": 2.49}, "fit": "10 cells of MgI₂(0001) on 2 of VS₄(11-1), with [1-210] along [1-10], in 147.7 Å² and 250 atoms; the film is strained by +3.1% and −4.2% in the plane and +0.6% along its normal", "values": {"valence_offset_eV": -1.35, "conduction_offset_eV": 1.23, "work_of_separation_J_per_m2": 0.18, "shortest_distance_across_A": 3.53, "interface_dipole_eV": -0.08, "alignment": "straddling (type I), with the lower conduction edge in VS₄ and the higher valence edge in VS₄"}, "standard_errors": {}, "definitions": {"valence_offset_eV": "The film's valence edge less the substrate's.", "conduction_offset_eV": "The film's conduction edge less the substrate's.", "work_of_separation_J_per_m2": "The energy to part the interface into two relaxed slabs, with the film still strained.", "shortest_distance_across_A": "The shortest distance between an atom of the substrate and one of the film.", "interface_dipole_eV": "How far joining raises the film's levels against the substrate's, from where a common vacuum level puts them."}, "search": ["the learned potential PET-MAD, with D3's dispersion, relaxed 32 placings, and has a work of separation of 0.21 J/m² for this one", "VS₄ ends, before relaxing and in one cell of its face, in S₃, S₂ at 0.6 Å, S₃ at 1.1 Å, V₄ at 1.9 Å", "MgI₂ ends, before relaxing and in one cell of its face, in I, Mg at 1.7 Å"], "other_endings": [], "bonding": "shortest distance across 3.53 Å (I–S, the film's atom first); contacts within 1.17 times their covalent radii and 0.7 Å of both atoms' shortest: none", "structure": {"cell_A": [[8.191, 0.0, 0.0], [0.771, 18.032, 0.0], [0.0, 0.0, 53.76]], "symbols": "S S S S S S S S V V V V S S S S S S S S S S S S S S S S V V V V S S S S S S S S S S S S S S S S V V V V S S S S S S S S S S S S S S S S V V V V S S S S S S S S S S S S S S S S V V V V S S S S S S S S S S S S S S S S V V V V S S S S S S S S S S S S S S S S V V V V S S S S S S S S S S S S S S S S V V V V S S S S S S S S I Mg I I Mg I I Mg I I Mg I I Mg I I Mg I I Mg I I Mg I I Mg I I Mg I I Mg I I Mg I I Mg I I Mg I I Mg I I Mg I I Mg I I Mg I I Mg I I Mg I I Mg I I Mg I I Mg I I Mg I I Mg I I Mg I I Mg I I Mg I I Mg I I Mg I", "substrate_atoms": 160, "positions_from_the_learned_potential_A": [[8.23, 4.47, 6.58], [1.7, 1.77, 6.57], [4.49, 8.75, 6.6], [3.17, 3.03, 7.16], [5.24, 5.63, 7.22], [7.13, 3.15, 7.64], [3.03, 7.84, 7.67], [7.68, 7.79, 7.68], [7.26, 5.57, 8.44], [1.18, 3.15, 8.43], [2.95, 1.05, 8.45], [5.44, 7.63, 8.46], [5.03, 5.41, 9.22], [1.48, 5.37, 9.22], [5.19, 1.03, 9.25], [7.47, 7.57, 9.69], [0.95, 1.18, 9.74], [8.23, 4.45, 10.3], [2.45, 2.43, 10.3], [4.46, 8.75, 10.32], [1.91, 7.7, 12.12], [3.53, 5.01, 12.13], [5.95, 3.01, 12.13], [5.02, 6.27, 12.67], [7.11, 8.91, 12.72], [0.79, 6.42, 13.2], [4.52, 2.08, 13.21], [0.98, 2.04, 13.24], [0.93, 8.84, 13.98], [3.04, 6.4, 13.98], [4.82, 4.32, 13.99], [6.93, 1.88, 13.99], [6.88, 8.68, 14.72], [3.34, 8.64, 14.76], [7.07, 4.29, 14.77], [0.75, 1.81, 15.24], [2.84, 4.45, 15.3], [1.91, 7.71, 15.84], [4.33, 5.71, 15.84], [5.95, 3.01, 15.85], [3.46, 1.95, 17.74], [5.47, 8.28, 17.75], [7.89, 6.27, 17.75], [6.57, 0.52, 18.29], [0.47, 3.16, 18.35], [2.34, 0.67, 18.82], [6.46, 5.34, 18.83], [2.92, 5.31, 18.87], [2.48, 3.09, 19.6], [4.59, 0.65, 19.6], [6.76, 7.58, 19.61], [0.67, 5.15, 19.61], [0.24, 2.93, 20.35], [4.89, 2.89, 20.38], [0.82, 7.56, 20.39], [2.68, 5.08, 20.87], [4.78, 7.71, 20.92], [3.46, 1.96, 21.46], [6.27, 8.97, 21.46], [7.89, 6.28, 21.47], [5.36, 5.25, 23.28], [6.99, 2.55, 23.28], [1.2, 0.51, 23.28], [0.3, 3.8, 23.84], [2.34, 6.39, 23.92], [4.25, 3.93, 24.34], [8.32, 8.59, 24.33], [4.77, 8.59, 24.44], [4.37, 6.35, 25.14], [6.49, 3.93, 25.13], [0.09, 1.84, 25.14], [2.53, 8.39, 25.16], [2.13, 6.16, 25.93], [6.78, 6.16, 25.92], [2.35, 1.83, 25.89], [4.53, 8.32, 26.44], [6.3, 1.95, 26.45], [5.33, 5.23, 26.98], [7.78, 3.23, 27.0], [1.25, 0.54, 27.0], [8.62, 13.49, 6.58], [2.08, 10.79, 6.57], [4.88, 17.77, 6.6], [3.56, 12.05, 7.16], [5.62, 14.65, 7.22], [7.51, 12.16, 7.64], [3.41, 16.86, 7.67], [8.06, 16.8, 7.68], [7.64, 14.58, 8.44], [1.56, 12.16, 8.43], [3.34, 10.07, 8.45], [5.82, 16.65, 8.46], [5.41, 14.42, 9.22], [1.87, 14.39, 9.22], [5.58, 10.05, 9.25], [7.86, 16.59, 9.69], [1.33, 10.19, 9.74], [8.62, 13.46, 10.3], [2.83, 11.45, 10.3], [4.84, 17.76, 10.32], [2.3, 16.72, 12.12], [3.92, 14.03, 12.13], [6.34, 12.02, 12.13], [5.41, 15.29, 12.67], [7.5, 17.92, 12.72], [1.18, 15.44, 13.2], [4.91, 11.09, 13.21], [1.37, 11.06, 13.24], [1.32, 17.85, 13.98], [3.43, 15.42, 13.98], [5.21, 13.33, 13.99], [7.32, 10.9, 13.99], [7.27, 17.69, 14.72], [3.73, 17.65, 14.76], [7.46, 13.31, 14.77], [1.13, 10.83, 15.24], [3.23, 13.46, 15.3], [2.3, 16.73, 15.84], [4.72, 14.72, 15.84], [6.34, 12.03, 15.85], [3.85, 10.97, 17.74], [5.85, 17.29, 17.75], [8.27, 15.29, 17.75], [6.96, 9.54, 18.29], [0.86, 12.17, 18.35], [2.73, 9.69, 18.82], [6.84, 14.36, 18.83], [3.3, 14.32, 18.87], [2.87, 12.1, 19.6], [4.98, 9.67, 19.6], [7.14, 16.6, 19.61], [1.06, 14.16, 19.61], [0.63, 11.94, 20.35], [5.27, 11.9, 20.38], [1.2, 16.58, 20.39], [3.07, 14.09, 20.87], [5.16, 16.73, 20.92], [3.85, 10.98, 21.46], [6.65, 17.99, 21.46], [8.27, 15.3, 21.47], [5.71, 14.24, 23.26], [7.37, 11.55, 23.26], [1.6, 9.53, 23.29], [0.66, 12.8, 23.88], [2.7, 15.43, 23.91], [4.58, 12.93, 24.31], [8.72, 17.65, 24.39], [5.19, 17.56, 24.38], [4.73, 15.34, 25.12], [6.81, 12.89, 25.12], [8.6, 10.81, 25.15], [2.95, 17.44, 25.14], [2.51, 15.22, 25.93], [7.13, 15.1, 25.95], [2.62, 10.79, 26.02], [4.98, 17.35, 26.38], [6.58, 10.89, 26.38], [5.63, 14.18, 26.96], [8.03, 12.16, 27.01], [1.48, 9.43, 27.0], [7.65, 9.86, 47.19], [5.67, 8.65, 45.53], [7.8, 7.45, 43.86], [7.57, 9.83, 40.34], [5.61, 8.62, 38.67], [7.74, 7.42, 36.99], [7.47, 9.77, 33.45], [5.51, 8.59, 31.74], [7.63, 7.37, 30.05], [7.14, 17.08, 47.19], [5.16, 15.87, 45.53], [7.29, 14.66, 43.86], [7.06, 17.04, 40.34], [5.1, 15.84, 38.67], [7.23, 14.64, 36.99], [6.95, 17.0, 33.54], [5.0, 15.81, 31.82], [7.16, 14.6, 30.2], [1.25, 13.47, 47.19], [7.47, 12.26, 45.53], [1.4, 11.05, 43.86], [1.17, 13.43, 40.34], [7.4, 12.23, 38.67], [1.34, 11.03, 36.99], [1.1, 13.4, 33.52], [7.3, 12.2, 31.85], [1.24, 11.02, 30.2], [3.55, 9.86, 47.19], [1.58, 8.65, 45.53], [3.7, 7.45, 43.86], [3.47, 9.83, 40.34], [1.51, 8.62, 38.67], [3.64, 7.42, 36.99], [3.4, 9.77, 33.44], [1.4, 8.59, 31.78], [3.53, 7.37, 30.07], [8.16, 2.65, 47.19], [6.18, 1.44, 45.53], [0.12, 0.24, 43.86], [8.08, 2.61, 40.34], [6.12, 1.41, 38.67], [0.06, 0.21, 36.99], [8.0, 2.6, 33.49], [5.99, 1.35, 31.9], [8.09, 0.15, 30.23], [3.04, 17.08, 47.19], [1.07, 15.87, 45.53], [3.19, 14.66, 43.86], [2.96, 17.04, 40.34], [1.0, 15.84, 38.67], [3.13, 14.64, 36.99], [2.88, 17.01, 33.5], [0.9, 15.79, 31.88], [3.03, 14.6, 30.13], [5.34, 13.47, 47.19], [3.37, 12.26, 45.53], [5.5, 11.05, 43.86], [5.27, 13.43, 40.34], [3.3, 12.23, 38.67], [5.44, 11.03, 36.99], [5.18, 13.4, 33.49], [3.22, 12.2, 31.84], [5.33, 11.01, 30.11], [1.76, 6.26, 47.19], [7.98, 5.05, 45.53], [1.91, 3.84, 43.86], [1.68, 6.22, 40.34], [7.91, 5.02, 38.67], [1.85, 3.82, 36.99], [1.6, 6.19, 33.43], [7.82, 4.98, 31.78], [1.76, 3.75, 30.1], [4.06, 2.65, 47.19], [2.09, 1.44, 45.53], [4.21, 0.24, 43.86], [3.98, 2.61, 40.34], [2.02, 1.41, 38.67], [4.15, 0.21, 36.99], [3.87, 2.59, 33.5], [1.91, 1.38, 31.83], [4.03, 0.16, 30.14], [5.85, 6.26, 47.19], [3.88, 5.05, 45.53], [6.01, 3.84, 43.86], [5.78, 6.22, 40.34], [3.81, 5.02, 38.67], [5.95, 3.82, 36.99], [5.69, 6.2, 33.42], [3.71, 4.97, 31.79], [5.83, 3.71, 30.2]], "relaxed_positions_A": [[8.23, 4.47, 6.58], [1.7, 1.77, 6.57], [4.49, 8.75, 6.6], [3.17, 3.03, 7.16], [5.24, 5.63, 7.22], [7.13, 3.15, 7.64], [3.03, 7.84, 7.67], [7.68, 7.79, 7.68], [7.26, 5.57, 8.44], [1.18, 3.15, 8.43], [2.95, 1.05, 8.45], [5.44, 7.63, 8.46], [5.03, 5.41, 9.22], [1.48, 5.37, 9.22], [5.19, 1.03, 9.25], [7.47, 7.57, 9.69], [0.95, 1.18, 9.74], [8.23, 4.45, 10.3], [2.45, 2.43, 10.3], [4.46, 8.75, 10.32], [1.91, 7.7, 12.12], [3.53, 5.01, 12.13], [5.95, 3.01, 12.13], [5.02, 6.27, 12.67], [7.11, 8.91, 12.72], [0.79, 6.42, 13.2], [4.52, 2.08, 13.21], [0.98, 2.04, 13.24], [0.93, 8.84, 13.98], [3.04, 6.4, 13.98], [4.82, 4.32, 13.99], [6.93, 1.88, 13.99], [6.88, 8.68, 14.72], [3.34, 8.64, 14.76], [7.07, 4.29, 14.77], [0.75, 1.81, 15.24], [2.84, 4.45, 15.3], [1.91, 7.71, 15.84], [4.33, 5.71, 15.84], [5.95, 3.01, 15.85], [3.46, 1.95, 17.74], [5.47, 8.28, 17.75], [7.89, 6.27, 17.75], [6.57, 0.52, 18.29], [0.47, 3.16, 18.35], [2.34, 0.67, 18.82], [6.46, 5.34, 18.83], [2.92, 5.31, 18.87], [2.48, 3.09, 19.6], [4.59, 0.65, 19.6], [6.76, 7.58, 19.61], [0.67, 5.15, 19.61], [0.24, 2.93, 20.35], [4.89, 2.89, 20.38], [0.82, 7.56, 20.39], [2.68, 5.08, 20.87], [4.78, 7.71, 20.92], [3.46, 1.96, 21.46], [6.27, 8.97, 21.46], [7.89, 6.28, 21.47], [5.37, 5.23, 23.3], [6.98, 2.52, 23.32], [1.21, 0.51, 23.3], [0.29, 3.8, 23.84], [2.35, 6.39, 23.94], [4.25, 3.93, 24.38], [8.34, 8.58, 24.35], [4.78, 8.58, 24.46], [4.37, 6.35, 25.16], [6.5, 3.92, 25.16], [0.1, 1.85, 25.17], [2.54, 8.39, 25.18], [2.14, 6.17, 25.94], [6.79, 6.17, 25.94], [2.38, 1.84, 25.9], [4.54, 8.32, 26.46], [6.33, 1.96, 26.5], [5.35, 5.23, 27.01], [7.81, 3.25, 27.01], [1.27, 0.56, 27.02], [8.62, 13.49, 6.58], [2.08, 10.79, 6.57], [4.88, 17.77, 6.6], [3.56, 12.05, 7.16], [5.62, 14.65, 7.22], [7.51, 12.16, 7.64], [3.41, 16.86, 7.67], [8.06, 16.8, 7.68], [7.64, 14.58, 8.44], [1.56, 12.16, 8.43], [3.34, 10.07, 8.45], [5.82, 16.65, 8.46], [5.41, 14.42, 9.22], [1.87, 14.39, 9.22], [5.58, 10.05, 9.25], [7.86, 16.59, 9.69], [1.33, 10.19, 9.74], [8.62, 13.46, 10.3], [2.83, 11.45, 10.3], [4.84, 17.76, 10.32], [2.3, 16.72, 12.12], [3.92, 14.03, 12.13], [6.34, 12.02, 12.13], [5.41, 15.29, 12.67], [7.5, 17.92, 12.72], [1.18, 15.44, 13.2], [4.91, 11.09, 13.21], [1.37, 11.06, 13.24], [1.32, 17.85, 13.98], [3.43, 15.42, 13.98], [5.21, 13.33, 13.99], [7.32, 10.9, 13.99], [7.27, 17.69, 14.72], [3.73, 17.65, 14.76], [7.46, 13.31, 14.77], [1.13, 10.83, 15.24], [3.23, 13.46, 15.3], [2.3, 16.73, 15.84], [4.72, 14.72, 15.84], [6.34, 12.03, 15.85], [3.85, 10.97, 17.74], [5.85, 17.29, 17.75], [8.27, 15.29, 17.75], [6.96, 9.54, 18.29], [0.86, 12.17, 18.35], [2.73, 9.69, 18.82], [6.84, 14.36, 18.83], [3.3, 14.32, 18.87], [2.87, 12.1, 19.6], [4.98, 9.67, 19.6], [7.14, 16.6, 19.61], [1.06, 14.16, 19.61], [0.63, 11.94, 20.35], [5.27, 11.9, 20.38], [1.2, 16.58, 20.39], [3.07, 14.09, 20.87], [5.16, 16.73, 20.92], [3.85, 10.98, 21.46], [6.65, 17.99, 21.46], [8.27, 15.3, 21.47], [5.72, 14.22, 23.29], [7.36, 11.53, 23.29], [1.61, 9.53, 23.32], [0.64, 12.79, 23.89], [2.71, 15.42, 23.93], [4.58, 12.92, 24.33], [8.74, 17.64, 24.41], [5.21, 17.54, 24.4], [4.74, 15.34, 25.15], [6.82, 12.89, 25.15], [8.61, 10.81, 25.18], [2.97, 17.43, 25.16], [2.51, 15.22, 25.95], [7.13, 15.11, 25.98], [2.65, 10.8, 26.03], [4.98, 17.34, 26.41], [6.61, 10.9, 26.43], [5.64, 14.18, 26.99], [8.06, 12.18, 27.03], [1.51, 9.45, 27.03], [7.65, 9.87, 47.25], [5.68, 8.66, 45.59], [7.81, 7.45, 43.92], [7.58, 9.83, 40.4], [5.61, 8.63, 38.73], [7.75, 7.43, 37.05], [7.48, 9.77, 33.48], [5.52, 8.59, 31.74], [7.63, 7.37, 30.05], [7.14, 17.08, 47.25], [5.17, 15.87, 45.59], [7.3, 14.67, 43.92], [7.07, 17.04, 40.4], [5.1, 15.84, 38.73], [7.24, 14.64, 37.05], [6.95, 17.0, 33.57], [5.0, 15.81, 31.84], [7.15, 14.6, 30.22], [1.25, 13.48, 47.25], [7.47, 12.26, 45.59], [1.41, 11.06, 43.92], [1.18, 13.44, 40.4], [7.41, 12.24, 38.73], [1.35, 11.03, 37.05], [1.1, 13.39, 33.55], [7.3, 12.19, 31.86], [1.24, 11.02, 30.23], [3.56, 9.87, 47.25], [1.59, 8.66, 45.59], [3.71, 7.45, 43.92], [3.48, 9.83, 40.4], [1.52, 8.63, 38.73], [3.65, 7.43, 37.05], [3.41, 9.76, 33.47], [1.41, 8.58, 31.78], [3.53, 7.37, 30.07], [8.16, 2.66, 47.25], [6.19, 1.45, 45.59], [0.13, 0.24, 43.92], [8.09, 2.62, 40.4], [6.12, 1.42, 38.73], [0.07, 0.21, 37.05], [8.01, 2.6, 33.53], [5.99, 1.35, 31.91], [8.08, 0.15, 30.24], [3.05, 17.08, 47.25], [1.08, 15.87, 45.59], [3.2, 14.67, 43.92], [2.97, 17.04, 40.4], [1.01, 15.84, 38.73], [3.14, 14.64, 37.05], [2.89, 17.01, 33.53], [0.91, 15.79, 31.9], [3.03, 14.6, 30.14], [5.35, 13.48, 47.25], [3.38, 12.26, 45.59], [5.5, 11.06, 43.92], [5.27, 13.44, 40.4], [3.31, 12.24, 38.73], [5.44, 11.03, 37.05], [5.18, 13.4, 33.52], [3.23, 12.2, 31.85], [5.33, 11.02, 30.12], [1.77, 6.26, 47.25], [7.98, 5.05, 45.59], [1.92, 3.85, 43.92], [1.69, 6.22, 40.4], [7.92, 5.02, 38.73], [1.86, 3.82, 37.05], [1.6, 6.19, 33.45], [7.82, 4.97, 31.79], [1.76, 3.75, 30.12], [4.07, 2.66, 47.25], [2.1, 1.45, 45.59], [4.22, 0.24, 43.92], [3.99, 2.62, 40.4], [2.03, 1.42, 38.73], [4.16, 0.21, 37.05], [3.88, 2.59, 33.53], [1.91, 1.37, 31.84], [4.02, 0.17, 30.16], [5.86, 6.26, 47.25], [3.89, 5.05, 45.59], [6.01, 3.85, 43.92], [5.78, 6.22, 40.4], [3.82, 5.02, 38.73], [5.95, 3.82, 37.05], [5.7, 6.2, 33.45], [3.72, 4.97, 31.8], [5.83, 3.71, 30.21]], "largest_force_eV_per_A": 0.033}, "run_times": ["structure search with the learned potential PET-MAD and D3 (250 atoms): 485 s on 16 vCPUs (AMD EPYC).", "r²SCAN+rVV10 potentials and edges of a bulk crystal in our DFT code, 2 runs (3 to 20 atoms): 5 to 10 s each on 16 vCPUs (AMD EPYC).", "HSE06 band edges of a bulk crystal in our DFT code, 2 runs (3 to 20 atoms): 6 to 15 s each on 16 vCPUs (AMD EPYC).", "r²SCAN+rVV10 relaxation of a slab in our DFT code, 3 runs (90 to 250 atoms): 85 to 756 s each on 16 vCPUs (AMD EPYC).", "r²SCAN+rVV10 single point of a slab in our DFT code (250 atoms): 295 s on 60 vCPUs (AMD EPYC).", "r²SCAN+rVV10 single point of a slab in our DFT code, 2 runs (90 to 160 atoms): 141 to 154 s each on 16 vCPUs (AMD EPYC)."]}